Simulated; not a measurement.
{"material": "R3m GeTe(11-20) on I4/mmm Bi₂O₂Se(103)", "family": "junctions of semiconductors and insulators", "design": {"substrate": "Bi2O2Se", "film": "GeTe", "fit": 1}, "method": "One abrupt interface between two stoichiometric slabs in vacuum, at 0 K, with the film strained to the substrate. Indices are on the axes of each space group's standard setting. Each crystal was relaxed beforehand in r²SCAN+rVV10 in VASP. The learned potential PET-MAD ranked its faces and endings, and with D3 chose the arrangement, and but for magnetic metals and some other magnets set the film's thinning and inner displacements and each slab's far face, which DFT holds as they are. r²SCAN+rVV10 in our DFT code (PAW, 480 eV, dipole correction) relaxed up to 6 Å on each side of the interface, and the same atoms of each slab alone, for up to three pairs of endings. The values are those of the pair with the highest work of separation less the cost of its two cuts, which is the potential's less what the bare slabs gain in DFT. Band edges are those of the unstrained bulk crystals in HSE06, plus any spin–orbit shift, lined up by the atoms' potentials in each slab's middle, and followed to the interface along any field there. The spin–orbit shifts of Bi₂O₂Se and GeTe are HSE06's own, on that build. They're how far the whole zone's edges move, against the mean potential, when the coupling is turned on.", "check_against_measurements": {"summary": "The valence offsets were compared with published measurements on 103 pairs, whatever face was measured, and the conduction offsets on 40, many of them derived from measured gaps. They were 0.91 and 0.93 eV off (root mean square). Half of the valence offsets were within 0.38 eV, but 19 missed by over 1 eV, and the worst by 3.9 eV. Sorted afterwards, those with a face that is said to be made neutral by a partly filled plane, or with a warning of a field, did no better than predicting no change, and those with a gap of over 6 eV were about 1.2 eV off. The work and the dipole are unchecked. About a fifth of the library was added after this comparison: most of its magnets, ordered alloys and semimetals, every crystal of over 24 atoms, and those with Pr, Nd or a noble gas.", "properties": {"valence offset": {"bar": "missed, with a mean error in a change of 0.92 eV, against a bar of 0.35 and 1.76 for predicting no change", "least_change_taken_as_resolved": "0.95 eV"}, "conduction offset": {"bar": "missed, with a mean error in a change of 0.70 eV, against a bar of 0.35 and 1.42 for predicting no change", "least_change_taken_as_resolved": "0.95 eV"}}}, "known_limit": "Our DFT code often warns that a k-mesh, which is shifted off Γ, lacks the crystal's symmetry. For 107 bulk crystals with that warning, the HSE06 gaps were within 0.1 eV of VASP's. Its effect on the slabs is untested.", "warnings": ["Nothing tests how far the two crystals would react in time, or whether this interface could be grown. Other faces, endings or oxygen contents can give very different values."], "caution": "Some of these results are doubtful; see the notes after them.", "substrate": {"formula": "Bi2O2Se", "space_group": "I4/mmm", "lattice_lengths_A": [3.884, 3.884, 12.224], "face": "(103)", "cells_in_the_ending": 1, "outer_planes_before_relaxing": "O, BiSe at 0.6 Å, Bi at 0.9 Å, O at 1.4 Å", "on_the_relaxed_bare_face": "each element's outermost atom lies at a depth of 0.0 Å for O, 0.6 Å for Bi and 0.8 Å for Se", "hse06_gap_eV": 0.86, "r2scan_rvv10_gap_without_spin_orbit_coupling_eV": 0.85, "spin_orbit_coupling_included": true, "bare_ionisation_energy_eV": 5.47, "bare_electron_affinity_eV": 4.61}, "film": {"formula": "GeTe", "space_group": "R3m", "lattice_lengths_A": [4.177, 4.177, 10.751], "face": "(11-20)", "cells_in_the_ending": 1, "outer_planes_before_relaxing": "GeTe, GeTe at 2.1 Å", "on_the_relaxed_bare_face": "each element's outermost atom lies at a depth of 0.0 Å for Te and 0.3 Å for Ge", "note": "The lattice lengths are the unstrained crystal's, and the bare levels the strained film's.", "hse06_gap_eV": 0.6, "r2scan_rvv10_gap_without_spin_orbit_coupling_eV": 0.55, "spin_orbit_coupling_included": true, "bare_ionisation_energy_eV": 4.6, "bare_electron_affinity_eV": 4.0}, "fit": "4 cells of GeTe(11-20) on 3 of Bi₂O₂Se(103), with [4-40-1] along [3-3-1], in 98.4 Å² and 208 atoms; the film is strained by −0.2% and −4.9% in the plane and +1.0% along its normal", "values": {"valence_offset_eV": null, "conduction_offset_eV": null, "work_of_separation_J_per_m2": 0.56, "shortest_distance_across_A": 1.92, "interface_dipole_eV": null, "alignment": null}, "standard_errors": {"valence_offset_eV": null, "conduction_offset_eV": null, "interface_dipole_eV": null}, "definitions": {"valence_offset_eV": "The film's valence edge less the substrate's.", "conduction_offset_eV": "The film's conduction edge less the substrate's.", "work_of_separation_J_per_m2": "The energy to part the interface into two relaxed slabs, with the film still strained.", "shortest_distance_across_A": "The shortest distance between an atom of the substrate and one of the film.", "interface_dipole_eV": "How far joining raises the film's levels against the substrate's, from where a common vacuum level puts them.", "standard_errors": "Rough allowances for tied endings, a field in a slab, charge in r²SCAN's bands or a semimetal's gap on the k-mesh. They aren't statistical, and leave out the method's own error."}, "search": ["the learned potential PET-MAD, with D3's dispersion, relaxed 32 placings, and has a work of separation of 0.62 J/m² for this one", "Bi₂O₂Se ends, before relaxing and in one cell of its face, in O, BiSe at 0.6 Å, Bi at 0.9 Å, O at 1.4 Å", "GeTe ends, before relaxing and in one cell of its face, in GeTe, GeTe at 2.1 Å"], "other_endings": [], "bonding": "shortest distance across 1.92 Å (Ge–O, the film's atom first); contacts within 1.17 times their covalent radii and 0.7 Å of both atoms' shortest: Ge–O 2.0 per nm² at 1.92–2.06 Å, Ge–Se 1.0 per nm² at 2.68 Å, Te–Bi 2.0 per nm² at 3.14–3.20 Å", "structure": {"cell_A": [[-5.827, -8.444, 0.0], [5.827, -8.444, 0.0], [0.0, 0.0, 57.6]], "symbols": "O Bi Se Bi O O Bi Se Bi O O Bi Se Bi O O Bi Se Bi O O Bi Se Bi O O Bi Se Bi O O Bi Se Bi O O Bi Se Bi O O Bi Se Bi O O Bi Se Bi O O Bi Se Bi O O Bi Se Bi O O Bi Se Bi O O Bi Se Bi O O Bi Se Bi O O Bi Se Bi O O Bi Se Bi O O Bi Se Bi O O Bi Se Bi O O Bi Se Bi O O Bi Se Bi O O Bi Se Bi O O Bi Se Bi O O Bi Se Bi O Ge Te Ge Te Ge Te Ge Te Ge Te Ge Te Ge Te Ge Te Ge Te Ge Te Ge Te Ge Te Ge Te Ge Te Ge Te Ge Te Ge Te Ge Te Ge Te Ge Te Ge Te Ge Te Ge Te Ge Te Ge Te Ge Te Ge Te Ge Te Ge Te Ge Te Ge Te Ge Te Ge Te Ge Te Ge Te Ge Te Ge Te Ge Te Ge Te Ge Te Ge Te Ge Te Ge Te Ge Te", "substrate_atoms": 120, "positions_from_the_learned_potential_A": [[-0.03, -1.76, 6.64], [-0.02, -4.0, 7.16], [-1.95, -6.45, 7.43], [3.8, -9.37, 7.47], [-1.96, -3.07, 7.97], [-0.01, -4.31, 9.36], [-0.0, -6.6, 9.76], [0.03, -0.81, 9.99], [-1.95, -3.46, 10.31], [-1.95, -5.65, 10.78], [-0.0, -7.04, 12.14], [3.88, -9.29, 12.68], [-0.0, -3.49, 12.85], [-1.94, -6.13, 13.01], [-1.94, -8.38, 13.55], [3.88, -9.72, 14.96], [-1.94, -3.53, 15.49], [-0.0, -6.17, 15.66], [-0.0, -0.36, 15.83], [-0.0, -2.62, 16.36], [-1.94, -3.96, 17.77], [-1.94, -6.21, 18.3], [3.88, -8.85, 18.47], [-0.0, -3.04, 18.64], [-0.0, -5.3, 19.17], [-1.94, -6.64, 20.58], [-0.0, -0.44, 21.11], [-1.94, -3.08, 21.28], [-0.0, -5.72, 21.45], [-0.0, -7.98, 21.98], [-0.0, -0.89, 23.41], [-0.02, -3.1, 23.86], [-1.94, -5.79, 24.14], [-0.03, -8.39, 24.26], [3.87, -10.68, 24.74], [-0.03, -3.54, 26.12], [-0.1, -5.69, 26.67], [-1.94, -8.65, 26.74], [3.85, -11.02, 27.04], [-1.93, -4.86, 27.51], [-1.97, -10.2, 6.64], [-1.97, -12.44, 7.16], [1.93, -6.45, 7.43], [-3.96, -9.37, 7.47], [1.92, -3.07, 7.97], [-1.95, -12.75, 9.36], [3.88, -6.6, 9.76], [-1.92, -9.25, 9.99], [1.93, -3.46, 10.31], [1.93, -5.65, 10.78], [3.88, -7.04, 12.14], [-3.88, -9.29, 12.68], [-1.94, -11.93, 12.85], [1.94, -6.13, 13.01], [1.94, -8.38, 13.55], [-3.88, -9.72, 14.96], [1.94, -3.53, 15.49], [3.88, -6.17, 15.66], [-1.94, -8.81, 15.83], [-1.94, -11.06, 16.36], [1.94, -3.96, 17.77], [1.94, -6.21, 18.3], [-3.88, -8.85, 18.47], [-1.94, -11.49, 18.64], [-1.94, -13.74, 19.17], [1.94, -6.64, 20.58], [-1.94, -8.89, 21.11], [1.94, -3.08, 21.28], [3.88, -5.72, 21.45], [3.88, -7.98, 21.98], [-1.95, -9.33, 23.37], [-1.93, -11.6, 23.91], [2.02, -5.79, 24.26], [3.86, -8.44, 24.25], [-3.88, -10.68, 24.76], [-1.91, -12.06, 26.26], [3.54, -5.74, 26.72], [1.9, -8.64, 26.81], [-3.89, -11.01, 27.02], [1.77, -4.89, 27.56], [1.91, -10.2, 6.64], [1.92, -12.44, 7.16], [-0.01, -14.9, 7.43], [-0.08, -9.37, 7.47], [-0.02, -11.51, 7.97], [1.93, -12.75, 9.36], [-3.89, -6.6, 9.76], [1.97, -9.25, 9.99], [-0.01, -11.91, 10.31], [-0.01, -14.09, 10.78], [-3.88, -7.04, 12.14], [-0.0, -9.29, 12.68], [1.94, -11.93, 12.85], [-0.0, -14.57, 13.01], [-0.0, -16.82, 13.55], [-0.0, -9.72, 14.96], [-0.0, -11.97, 15.49], [-3.88, -6.17, 15.66], [1.94, -8.81, 15.83], [1.94, -11.06, 16.36], [-0.0, -12.4, 17.77], [-0.0, -14.65, 18.3], [-0.0, -8.85, 18.47], [1.94, -11.49, 18.64], [1.94, -13.74, 19.17], [-0.0, -15.08, 20.58], [1.94, -8.89, 21.11], [-0.0, -11.53, 21.28], [-3.88, -5.72, 21.45], [-3.88, -7.98, 21.98], [1.94, -9.32, 23.38], [1.91, -11.57, 23.88], [0.02, -14.2, 24.21], [-3.86, -8.43, 24.26], [-0.01, -10.65, 24.74], [1.87, -12.0, 26.24], [-3.77, -5.69, 26.65], [-5.73, -8.52, 27.1], [-0.04, -10.63, 27.01], [0.53, -13.86, 28.46], [0.27, -11.48, 50.62], [-2.86, -11.47, 50.96], [-2.76, -9.43, 49.06], [0.07, -9.33, 48.79], [0.28, -11.61, 46.56], [-2.83, -11.48, 46.68], [-2.71, -9.61, 44.6], [0.09, -9.37, 44.61], [0.21, -11.72, 42.49], [-2.83, -11.48, 42.5], [-2.71, -9.61, 40.38], [0.09, -9.37, 40.39], [0.21, -11.72, 38.27], [-2.83, -11.48, 38.28], [-2.71, -9.61, 36.16], [0.09, -9.37, 36.17], [0.25, -11.65, 34.04], [-2.81, -11.49, 34.15], [-2.71, -9.37, 31.8], [0.12, -9.24, 31.88], [0.34, -12.32, 29.61], [-2.7, -11.48, 30.03], [0.27, -15.7, 50.62], [2.96, -7.24, 50.96], [3.07, -5.21, 49.06], [0.07, -13.55, 48.79], [0.28, -15.83, 46.56], [3.0, -7.26, 46.68], [3.12, -5.39, 44.6], [0.09, -13.59, 44.61], [0.21, -15.94, 42.49], [3.0, -7.26, 42.5], [3.12, -5.39, 40.38], [0.09, -13.59, 40.39], [0.21, -15.94, 38.27], [3.0, -7.26, 38.28], [3.12, -5.39, 36.16], [0.09, -13.59, 36.17], [0.26, -15.88, 34.13], [3.02, -7.28, 34.13], [3.16, -5.33, 31.91], [0.14, -13.64, 32.03], [0.32, -15.64, 29.33], [3.16, -7.23, 29.94], [0.27, -3.03, 50.62], [2.96, -11.47, 50.96], [3.07, -9.43, 49.06], [0.07, -0.89, 48.79], [0.28, -3.17, 46.56], [3.0, -11.48, 46.68], [3.12, -9.61, 44.6], [0.09, -0.92, 44.61], [0.21, -3.28, 42.49], [3.0, -11.48, 42.5], [3.12, -9.61, 40.38], [0.09, -0.92, 40.39], [0.21, -3.28, 38.27], [3.0, -11.48, 38.28], [3.12, -9.61, 36.16], [0.09, -0.92, 36.17], [0.27, -3.07, 34.08], [3.01, -11.48, 34.11], [3.09, -9.49, 31.89], [0.09, -1.01, 31.96], [0.37, -3.08, 30.12], [2.95, -11.55, 30.05], [0.27, -7.26, 50.62], [-2.86, -7.24, 50.96], [-2.76, -5.21, 49.06], [0.07, -5.11, 48.79], [0.28, -7.39, 46.56], [-2.83, -7.26, 46.68], [-2.71, -5.39, 44.6], [0.09, -5.15, 44.61], [0.21, -7.5, 42.49], [-2.83, -7.26, 42.5], [-2.71, -5.39, 40.38], [0.09, -5.15, 40.39], [0.21, -7.5, 38.27], [-2.83, -7.26, 38.28], [-2.71, -5.39, 36.16], [0.09, -5.15, 36.17], [0.24, -7.47, 34.08], [-2.81, -7.3, 34.15], [-2.74, -5.39, 31.86], [0.13, -5.15, 31.91], [0.41, -7.22, 29.96], [-2.76, -7.29, 29.9]], "relaxed_positions_A": [[-0.03, -1.76, 6.64], [-0.02, -4.0, 7.16], [-1.95, -6.45, 7.43], [3.8, -9.37, 7.47], [-1.96, -3.07, 7.97], [-0.01, -4.31, 9.36], [-0.0, -6.6, 9.76], [0.03, -0.81, 9.99], [-1.95, -3.46, 10.31], [-1.95, -5.65, 10.78], [0.0, -7.04, 12.14], [3.88, -9.29, 12.68], [0.0, -3.49, 12.85], [-1.94, -6.13, 13.01], [-1.94, -8.38, 13.55], [3.88, -9.72, 14.96], [-1.94, -3.53, 15.49], [0.0, -6.17, 15.66], [0.0, -0.36, 15.83], [0.0, -2.62, 16.36], [-1.94, -3.96, 17.77], [-1.94, -6.21, 18.3], [3.88, -8.85, 18.47], [0.0, -3.04, 18.64], [0.0, -5.3, 19.17], [-1.94, -6.64, 20.58], [0.0, -0.44, 21.11], [-1.94, -3.08, 21.28], [0.0, -5.72, 21.45], [0.0, -7.98, 21.98], [0.0, -0.88, 23.39], [-0.02, -3.09, 23.91], [-1.92, -5.79, 24.13], [-0.03, -8.39, 24.25], [3.87, -10.66, 24.75], [-0.03, -3.54, 26.13], [-0.1, -5.67, 26.67], [-1.93, -8.64, 26.71], [3.86, -10.98, 27.1], [-1.91, -4.85, 27.54], [-1.97, -10.2, 6.64], [-1.97, -12.44, 7.16], [1.93, -6.45, 7.43], [-3.96, -9.37, 7.47], [1.92, -3.07, 7.97], [-1.95, -12.75, 9.36], [3.88, -6.6, 9.76], [-1.92, -9.25, 9.99], [1.93, -3.46, 10.31], [1.93, -5.65, 10.78], [3.88, -7.04, 12.14], [-3.88, -9.29, 12.68], [-1.94, -11.93, 12.85], [1.94, -6.13, 13.01], [1.94, -8.38, 13.55], [-3.88, -9.72, 14.96], [1.94, -3.53, 15.49], [3.88, -6.17, 15.66], [-1.94, -8.81, 15.83], [-1.94, -11.06, 16.36], [1.94, -3.96, 17.77], [1.94, -6.21, 18.3], [-3.88, -8.85, 18.47], [-1.94, -11.49, 18.64], [-1.94, -13.74, 19.17], [1.94, -6.64, 20.58], [-1.94, -8.89, 21.11], [1.94, -3.08, 21.28], [3.88, -5.72, 21.45], [3.88, -7.98, 21.98], [-1.94, -9.34, 23.35], [-1.95, -11.59, 23.98], [2.03, -5.78, 24.25], [3.85, -8.42, 24.26], [-3.88, -10.67, 24.77], [-1.91, -12.04, 26.3], [3.53, -5.74, 26.83], [1.93, -8.62, 26.76], [-3.9, -10.97, 27.08], [1.76, -4.87, 27.58], [1.91, -10.2, 6.64], [1.92, -12.44, 7.16], [-0.01, -14.9, 7.43], [-0.08, -9.37, 7.47], [-0.02, -11.51, 7.97], [1.93, -12.75, 9.36], [-3.89, -6.6, 9.76], [1.97, -9.25, 9.99], [-0.01, -11.91, 10.31], [-0.01, -14.09, 10.78], [-3.88, -7.04, 12.14], [0.0, -9.29, 12.68], [1.94, -11.93, 12.85], [0.0, -14.57, 13.01], [0.0, -16.82, 13.55], [0.0, -9.72, 14.96], [0.0, -11.97, 15.49], [-3.88, -6.17, 15.66], [1.94, -8.81, 15.83], [1.94, -11.06, 16.36], [0.0, -12.4, 17.77], [0.0, -14.65, 18.3], [0.0, -8.85, 18.47], [1.94, -11.49, 18.64], [1.94, -13.74, 19.17], [0.0, -15.08, 20.58], [1.94, -8.89, 21.11], [0.0, -11.53, 21.28], [-3.88, -5.72, 21.45], [-3.88, -7.98, 21.98], [1.94, -9.32, 23.36], [1.92, -11.57, 23.95], [0.04, -14.21, 24.18], [-3.87, -8.41, 24.26], [-0.01, -10.65, 24.79], [1.89, -11.99, 26.27], [-3.77, -5.67, 26.77], [-5.76, -8.52, 27.06], [-0.05, -10.64, 27.04], [0.49, -13.82, 28.44], [0.28, -11.49, 50.58], [-2.85, -11.47, 50.92], [-2.74, -9.44, 49.02], [0.08, -9.34, 48.74], [0.29, -11.62, 46.52], [-2.82, -11.49, 46.64], [-2.69, -9.62, 44.56], [0.1, -9.38, 44.56], [0.22, -11.73, 42.45], [-2.81, -11.49, 42.45], [-2.69, -9.62, 40.34], [0.1, -9.38, 40.34], [0.22, -11.73, 38.23], [-2.81, -11.49, 38.23], [-2.69, -9.62, 36.12], [0.1, -9.38, 36.12], [0.25, -11.67, 34.06], [-2.8, -11.46, 34.07], [-2.72, -9.35, 31.79], [0.11, -9.18, 31.79], [0.31, -12.32, 29.63], [-2.73, -11.44, 30.02], [0.28, -15.71, 50.58], [2.98, -7.25, 50.92], [3.08, -5.21, 49.02], [0.08, -13.56, 48.74], [0.29, -15.84, 46.52], [3.01, -7.27, 46.64], [3.13, -5.4, 44.56], [0.1, -13.6, 44.56], [0.22, -15.95, 42.45], [3.01, -7.26, 42.45], [3.13, -5.4, 40.34], [0.1, -13.6, 40.34], [0.22, -15.95, 38.23], [3.01, -7.26, 38.23], [3.13, -5.4, 36.12], [0.1, -13.6, 36.12], [0.27, -15.91, 34.12], [3.02, -7.28, 34.06], [3.14, -5.34, 31.91], [0.12, -13.68, 31.99], [0.3, -15.64, 29.38], [3.12, -7.2, 29.91], [0.28, -3.04, 50.58], [2.98, -11.47, 50.92], [3.08, -9.44, 49.02], [0.08, -0.9, 48.74], [0.29, -3.17, 46.52], [3.01, -11.49, 46.64], [3.13, -9.62, 44.56], [0.1, -0.93, 44.56], [0.22, -3.29, 42.45], [3.01, -11.49, 42.45], [3.13, -9.62, 40.34], [0.1, -0.93, 40.34], [0.22, -3.29, 38.23], [3.01, -11.49, 38.23], [3.13, -9.62, 36.12], [0.1, -0.93, 36.12], [0.29, -3.1, 34.13], [3.01, -11.48, 34.05], [3.09, -9.5, 31.9], [0.09, -0.99, 31.85], [0.35, -3.08, 30.1], [2.92, -11.52, 30.05], [0.28, -7.26, 50.58], [-2.85, -7.25, 50.92], [-2.74, -5.21, 49.02], [0.08, -5.12, 48.74], [0.29, -7.4, 46.52], [-2.82, -7.27, 46.64], [-2.69, -5.4, 44.56], [0.1, -5.15, 44.56], [0.22, -7.51, 42.45], [-2.81, -7.26, 42.45], [-2.69, -5.4, 40.34], [0.1, -5.15, 40.34], [0.22, -7.51, 38.23], [-2.81, -7.26, 38.23], [-2.69, -5.4, 36.12], [0.1, -5.15, 36.12], [0.25, -7.47, 34.07], [-2.81, -7.29, 34.08], [-2.76, -5.39, 31.84], [0.12, -5.13, 31.87], [0.39, -7.15, 29.95], [-2.8, -7.27, 29.86]], "largest_force_eV_per_A": 0.017}, "notes_on_the_results": {"warnings": ["The crystals have begun to react or mix, and the values include that. These atoms have lost at least half of their shortest bonds to their own crystal, and are bonded to the other: 1 O of Bi₂O₂Se (from Bi to Ge).", "The comparison with measurements had no search of the whole zone, and took every spin–orbit shift from r²SCAN, so it doesn't test how the edges of Bi₂O₂Se and GeTe are found here."], "why_null": "Values of valence_offset_eV, conduction_offset_eV, interface_dipole_eV and alignment that aren't known to be sound are left out."}, "run_times": ["structure search with the learned potential PET-MAD and D3 (208 atoms): 410 s on 16 vCPUs (AMD EPYC).", "r²SCAN+rVV10 potentials and edges of a bulk crystal in our DFT code, 2 runs (2 to 5 atoms): 5 to 11 s each on 16 vCPUs (AMD EPYC).", "HSE06 band edges of a bulk crystal in our DFT code, 2 runs (2 to 5 atoms): 6 to 11 s each on 16 vCPUs (AMD EPYC).", "r²SCAN+rVV10 relaxation of a slab in our DFT code, 3 runs (88 to 208 atoms): 110 to 644 s each on 16 vCPUs (AMD EPYC, Intel Xeon).", "r²SCAN+rVV10 single point of a slab in our DFT code, 3 runs (88 to 208 atoms): 41 to 284 s each on 16 vCPUs (AMD EPYC).", "HSE06 band edges of Bi₂O₂Se, at listed points and over the zone, in our DFT code (5 atoms): 14 s on 16 vCPUs (AMD EPYC).", "HSE06 band edges of Bi₂O₂Se over the zone, without and with spin–orbit coupling, each started from r²SCAN, in our DFT code (5 atoms): 34 s on 16 vCPUs (Intel Xeon).", "HSE06 band edges of GeTe, at listed points and over the zone, in our DFT code (2 atoms): 11 s on 16 vCPUs (AMD EPYC).", "HSE06 band edges of GeTe over the zone, without and with spin–orbit coupling, each started from r²SCAN, in our DFT code (2 atoms): 110 s on 16 vCPUs (Intel Xeon)."]}